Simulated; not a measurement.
{"formula": "Fr4HgSb2", "space_group": "R-3m", "property": "effective masses", "method": {"name": "r²SCAN+rVV10 without spin–orbit coupling or phonons, as the bare bands' conductivity masses, averaged over each edge's carriers at 300 K", "program": "The DFT code and BoltzTraP2 26.3.1", "known_error": "In our tests against HSE06 with spin–orbit coupling, r²SCAN's mean masses were 8% off for the electrons of 12 semiconductors and 13% off for the holes of nine, which were mostly too light."}, "notes": ["A carrier's mass is the harmonic mean over directions.", "The distance to the next band is the least at one k-point, among the states within 0.1 eV of the edge.", "Spin–orbit coupling on its heavy atoms can change the masses markedly.", "Coordinates of k are in the reciprocal axes of the conventional cell.", "The remaining notes are on the crystal's structure and ground state.", "Nearly all the compounds of Fr from which the hull is built are copies of like elements' compounds, so a missing competing phase is likelier than usual.", "Without spin–orbit coupling, a narrow gap in r²SCAN+rVV10 of a compound of Sb, Te, Hg or Tl can be too wide as well as too narrow."], "values": {"electron_mass_mₑ": 0.24, "electron_density_of_states_mass_mₑ": 0.23, "effective_density_of_conduction_states_at_300_K_per_cm3": 2.8e+18, "conduction_bottom_at": "Γ", "distance_to_the_next_conduction_band_eV": 1.03, "hole_mass_mₑ": 1.1, "hole_masses_by_direction_mₑ": {"in the ab plane": 1.1, "along c": 1.2}, "hole_density_of_states_mass_mₑ": 2.2, "effective_density_of_valence_states_at_300_K_per_cm3": 8.5e+19, "valence_top_at": "zone-boundary point k = (0.5, 0, 0.5)", "distance_to_the_next_valence_band_eV": 0.31}, "structure": {"cell": {"a": 6.538, "c": 31.422}, "sites": [["Fr", "6c", 0, 0, 0.2072], ["Fr", "6c", 0, 0, 0.3737], ["Hg", "3a", 0, 0, 0], ["Sb", "6c", 0, 0, 0.0847]], "relaxed_in": "r²SCAN+rVV10", "starting_structure": "a guess, made by putting other elements into another crystal's structure, with its cell estimated from like compounds, by learned potentials and a fit to DFT's volumes"}, "ground_state": {"method": "r²SCAN+rVV10", "program": "dft", "energy_above_hull_meV_per_atom": 0, "magnetic_order": "none"}, "run_times": {"this_property": ["r²SCAN+rVV10 single point with band energies, 2 runs (7 atoms, 64 k-points): 45 s (bands at 29 k-points) and 66 s (bands at 28 k-points) on 4 vCPUs (Intel Xeon).", "r²SCAN+rVV10 single point with band energies, 4 runs (7 atoms, 64 k-points): from 33 s (bands at 132 k-points) to 63 s (bands at 320 k-points) on 16 vCPUs (Intel Xeon), summing to 3.2 min.", "BoltzTraP2, band interpolation and Boltzmann transport (7 atoms, 4 bands, 326 irreducible k-points): 10 s on 4 vCPUs (AMD EPYC).", "Together these used 60 vCPU-minutes."]}}